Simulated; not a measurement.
{"subject": "Diffusion of H as an interstitial along the coincidence interface of Al-terminated θ-CuAl2(001) with N-terminated WC-type TaN(0001)", "series": ["Interstitials diffusing along the coincidence interface of Al-terminated θ-CuAl2(001) with N-terminated WC-type TaN(0001), in which the moving element changes", "Diffusion of H as an interstitial along interfaces of CuAl2 (θ phase), in which the liner or cap changes"], "method": "Plane-wave PAW r²SCAN, at a cutoff of 510 eV, with no spin–orbit coupling, zero-point energy, tunnelling or entropy. The periodic cell has 210 sites and one defect, 8.5 Å from its images. Its size is fixed, as are the atoms at its second interface, 13.8 Å away through the CuAl2 and 9.8 Å on the other side. The perfect crystal's cell has 96 sites, and meshes that are about as dense. A learned potential proposed the defect's forms and the hops between them, some of several atoms at once, from 4.5 Å into the CuAl2, where heights are negative, to 1.0 Å beyond the interface. The guest wasn't tried on the sites of the TaN or inside that, where it may lie lower. An optimiser of ours then relaxed on r²SCAN's forces the forms that might be lowest, and the forms and saddles of the lowest routes, aiming at 0.03 eV/Å, on 4 k-points and with a Gaussian smearing of 0.25 eV. Those runs had no spin. For some lesser hop it found only a path that stays under the route's top, and no saddle. Hops in which atoms pass from site to site in a ring round the cell, or that take an antisite about half its width from the rest of the defect, were left out. Each relaxed hop was traced from end to end, in steps that move no atom by more than about 0.7 Å, so a short one may have no points but its ends and its top. No frequencies were calculated. Each energy is a single point on 24 k-points, with a search for lower electronic states, extrapolated from a smearing of 0.15 eV. There the program solves a few k-points and interpolates to the rest, and the search's trials take a coarser mesh. The other methods are such single points on r²SCAN's deciding structures, on 24 k-points, scaled to their own volume of CuAl2: PBEsol (480 eV, lengths × 1.0011) and RPBE (480 eV, lengths × 1.0199). Lengths, charges and moments are r²SCAN's. A route is a chain of hops that carries H on without end, at least partly along the named direction, and its migration barrier is its highest point over that defect's lowest form. Each migration barrier counts from the lowest state in its own cell, so where the interface binds the mover it can have a higher one than the crystal and still carry more.", "known_errors": "In random cases without a gap, a second search, twice as hard and on another potential, changed the easiest direction's value by 0.03 eV on average (2% of the mean value), and by over 0.1 eV in 4 of 32, and the other direction's by 0.02 eV on average (1% of the mean value), and by over 0.1 eV in 3 of 32. In tests, mostly of metals' grain boundaries, a new search in a cell of about twice the area changed the easiest direction's value by 0.15 eV on average (8% of the mean value), and by over 0.1 eV in 7 of 12, and the other direction's by 0.13 eV on average (6% of the mean value), and by over 0.1 eV in 3 of 11. One ordered boundary or interface at 0 K isn't a real one, which is more disordered and has many routes.", "lab_check": "This sort missed its lab check, of activation energies along wires' interfaces. Differences between liners or caps were off by 0.39 eV, or 128% of their measured size. Real liners and caps are often amorphous, and ours are crystals.", "clean_interface": {"method": "r²SCAN", "surface_cells_of_wire_and_partner": [3, 15], "angle_between_their_shortest_lattice_vectors_deg": 15.0, "wire_strain_percent": 0, "partner_principal_strains_percent": [0.1, -3.7], "wire_thickness_A": 13.8, "partner_thickness_A": 9.8, "wire_atoms_in_a_full_layer": 18, "wire_atoms_added_at_the_interface": 15, "wires_outer_layers": [{"atoms": 14, "spacing_from_the_partners_first_layer_A": 1.09}], "pairs_across_the_interface": {"Al-N": {"shortest_A": 1.87, "within_2.3_A": {"pairs_per_nm2": 38.9, "mean_A": 1.99}}, "Al-Ta": {"shortest_A": 2.94, "within_3.49_A": {"pairs_per_nm2": 38.9, "mean_A": 3.05}}, "Cu-N": {"shortest_A": 3.08}}, "work_of_parting_one_layer_within_the_wire_J_m2": 2.54, "found_by": "learned potentials' searches over translations and the number of the wire's formula units, with the lowest forms relaxed in r²SCAN. The orientation and termination were chosen, and the interface was kept sharp.", "antisites": "The clean interface already has Cu on or near sites of the crystal's Al (2.6 to 3.2 Å from the plane) and Al on a site of the crystal's Cu (3.6 Å from the plane). Sites here are named by their atoms in the clean cell. So a guest or vacancy in such an atom's place is really on the other sublattice, and its binding includes that antisite's removal, while the other element in its place restores the crystal's order."}, "in_the_perfect_crystal": [{"defect": "H as an interstitial", "searched": {"PET-MAD": {"starts": 31, "forms": 3, "paths": 24}, "r²SCAN": {"forms": 1, "paths": 1}}, "forms": [{"form": "A", "H": {"neighbours_A": {"Al": [1.63, 1.63]}, "next_atom_beyond_those_A": 2.8, "Voronoi_volume_A3": 11.4, "Bader_charge_e": -0.94}, "over_the_lowest_form_eV": {"r²SCAN": 0.0}}], "main_hops": [{"hop": 1, "between_forms": ["A", "A"], "atoms_that_move_A": [["H", 2.4]], "H_at_the_top": {"neighbours_A": {"Al": [1.91, 1.91, 1.91, 1.91]}, "next_atom_beyond_those_A": 2.99, "Voronoi_volume_A3": 10.1, "Bader_charge_e": -1.25}, "top_over_its_two_ends_eV": {"r²SCAN": [0.09, 0.09]}, "top_over_the_lowest_form_eV": {"r²SCAN": 0.09}}], "lowest_route_in_any_direction": {"hops_in_a_repeat": 2, "repeat_A": 4.8, "highest_hop": 1, "migration_barrier_eV": {"r²SCAN": 0.09, "PBEsol": 0.01, "RPBE": 0.12}}}], "at_the_interface": [{"defect": "H as an interstitial", "searched": {"PET-MAD": {"starts": 224, "forms": 80, "paths": 460}, "r²SCAN": {"forms": 9, "paths": 6, "further_tops_looked_at": 36}}, "forms": [{"form": "A", "H": {"height_A": -1.37, "neighbours_A": {"Al": [1.79, 1.88, 1.91]}, "next_atom_beyond_those_A": 2.21, "Voronoi_volume_A3": 10.5}, "over_the_lowest_form_eV": {"r²SCAN": 0.0}}, {"form": "B", "H": {"height_A": -1.35, "neighbours_A": {"Al": [1.78, 1.86, 1.92]}, "next_atom_beyond_those_A": 2.23, "Voronoi_volume_A3": 10.6}, "over_the_lowest_form_eV": {"r²SCAN": 0.01}}, {"form": "C", "H": {"height_A": -1.33, "neighbours_A": {"Al": [1.69, 1.82, 1.86]}, "next_atom_beyond_those_A": 2.52, "Voronoi_volume_A3": 12.2}, "over_the_lowest_form_eV": {"r²SCAN": 0.18}}, {"form": "D", "H": {"height_A": -3.45, "neighbours_A": {"Cu": [1.7, 1.73], "Al": [1.99, 2.1]}, "next_atom_beyond_those_A": 2.5, "Voronoi_volume_A3": 9.5}, "over_the_lowest_form_eV": {"r²SCAN": 0.57}}, {"form": "E", "H": {"height_A": -3.45, "neighbours_A": {"Cu": [1.68, 1.71], "Al": [1.99, 2.08]}, "next_atom_beyond_those_A": 2.49, "Voronoi_volume_A3": 9.5}, "over_the_lowest_form_eV": {"r²SCAN": 0.61}}, {"form": "F", "H": {"height_A": -2.44, "neighbours_A": {"Cu": [1.65, 1.77], "Al": [1.94]}, "next_atom_beyond_those_A": 2.74, "Voronoi_volume_A3": 12.1}, "over_the_lowest_form_eV": {"r²SCAN": 0.63}}, {"form": "G", "H": {"height_A": -3.68, "neighbours_A": {"Cu": [1.62, 1.71], "Al": [1.84]}, "next_atom_beyond_those_A": 2.29, "Voronoi_volume_A3": 8.9}, "over_the_lowest_form_eV": {"r²SCAN": 0.67}}, {"form": "H", "H": {"height_A": -3.69, "neighbours_A": {"Cu": [1.59], "Al": [1.84, 1.92]}, "next_atom_beyond_those_A": 2.43, "Voronoi_volume_A3": 9.6}, "over_the_lowest_form_eV": {"r²SCAN": 0.69}}], "main_hops": [{"hop": 1, "between_forms": ["E", "H"], "atoms_that_move_A": [["H", 1.85]], "H_at_the_top": {"height_A": -3.64, "neighbours_A": {"Cu": [1.58], "Al": [1.83, 1.84]}, "next_atom_beyond_those_A": 2.49, "Voronoi_volume_A3": 10.1}, "top_over_its_two_ends_eV": {"r²SCAN": [0.13, 0.06]}, "top_over_the_lowest_form_eV": {"r²SCAN": 0.74}}, {"hop": 2, "between_forms": ["G", "D"], "atoms_that_move_A": [["H", 1.99]], "H_at_the_top": {"height_A": -3.67, "neighbours_A": {"Cu": [1.6], "Al": [1.81]}, "next_atom_beyond_those_A": 2.06, "Voronoi_volume_A3": 9.5}, "top_over_its_two_ends_eV": {"r²SCAN": [0.09, 0.18]}, "top_over_the_lowest_form_eV": {"r²SCAN": 0.76}}, {"hop": 3, "between_forms": ["F", "G"], "atoms_that_move_A": [["H", 2.37]], "H_at_the_top": {"height_A": -3.06, "neighbours_A": {"Cu": [1.61, 1.62], "Al": [1.96]}, "next_atom_beyond_those_A": 2.51, "Voronoi_volume_A3": 10.2}, "top_over_its_two_ends_eV": {"r²SCAN": [0.18, 0.15]}, "top_over_the_lowest_form_eV": {"r²SCAN": 0.82}}, {"hop": 4, "between_forms": ["H", "C"], "atoms_that_move_A": [["H", 3.09]], "H_at_the_top": {"height_A": -2.86, "neighbours_A": {"Cu": [1.59], "Al": [1.8, 1.94]}, "next_atom_beyond_those_A": 2.48, "Voronoi_volume_A3": 10.5}, "top_over_its_two_ends_eV": {"r²SCAN": [0.2, 0.71]}, "top_over_the_lowest_form_eV": {"r²SCAN": 0.89}}], "lowest_route_along_[010]": {"hops_in_a_repeat": 7, "repeat_A": {"[010]": 6.0, "[-100]": 6.0}, "highest_hop": 4, "migration_barrier_eV": {"r²SCAN": 0.89, "PBEsol": 0.74, "RPBE": 0.79}}, "lowest_route_along_[-100]": {"hops_in_a_repeat": 7, "repeat_A": {"[010]": 6.0, "[-100]": 6.0}, "highest_hop": 4, "migration_barrier_eV": {"r²SCAN": 0.89, "PBEsol": 0.74, "RPBE": 0.79}}}], "result": {"in the perfect crystal": {"migration_barrier_eV": {"r²SCAN": 0.09, "PBEsol": 0.01, "RPBE": 0.12}}, "along [010]": {"migration_barrier_eV": {"r²SCAN": 0.89, "PBEsol": 0.74, "RPBE": 0.79}}, "along [-100]": {"migration_barrier_eV": {"r²SCAN": 0.89, "PBEsol": 0.74, "RPBE": 0.79}}, "segregation_energy_eV_negative_if_bound": {"r²SCAN": -0.54, "PBEsol": -0.52, "RPBE": -0.44}, "easiest_top_over_the_lowest_state_in_the_perfect_crystal_eV": {"r²SCAN": 0.35, "PBEsol": 0.21, "RPBE": 0.35}, "easiest_direction_less_the_perfect_crystal_eV": {"r²SCAN": 0.79, "PBEsol": 0.73, "RPBE": 0.67}, "agreement": "The methods agree on the sign. In r²SCAN, PBEsol and RPBE the migration barrier is higher along the interface. They span 0.12 eV, or 15% of the largest.", "with_the_segregation_energy_counted": {"about": "That difference plus the segregation energy is the change in the activation energy of the flux that this defect carries, while it's dilute and in equilibrium with the perfect crystal. A strongly bound one soon fills its sites, and then gains less. Another defect may carry more.", "easiest_direction_less_the_perfect_crystal_eV": {"r²SCAN": 0.25, "PBEsol": 0.21, "RPBE": 0.23}, "agreement": "The methods agree on the sign. In r²SCAN, PBEsol and RPBE that flux has a higher activation energy along the interface. They span 0.04 eV, or 16% of the largest."}, "log10_rates": {"about": "The common logarithm of (kT/h) exp(−E/kT), per second, with that migration barrier as E. The prefactor is assumed, and entropies and correlation are left out, so it may be off by a few powers of ten. It's for a defect that is already there.", "at_100_C": {"easiest direction": {"r²SCAN": 0.9, "PBEsol": 2.9, "RPBE": 2.2, "spread": 2.0}, "perfect crystal": {"r²SCAN": 11.7, "PBEsol": 12.8, "RPBE": 11.3, "spread": 1.5}}, "at_400_C": {"easiest direction": {"r²SCAN": 6.5, "PBEsol": 7.6, "RPBE": 7.2, "spread": 1.1}, "perfect crystal": {"r²SCAN": 12.5, "PBEsol": 13.1, "RPBE": 12.2, "spread": 0.9}}}}, "structures": {"of": "H as an interstitial, at the interface, relaxed in r²SCAN", "cell_A": [[6.0007, 6.0007, 0.0], [-12.0015, 6.0007, 0.0], [1.5852, -1.3009, 23.6396]], "interface_at_z_A": 11.82, "symbols": "Cu Cu Cu Cu Cu Cu Al Al Al Al Al Al Al Al Al Al Al Al Ta Ta Ta Ta Ta Ta Ta Ta Ta Ta Ta Ta Ta Ta Ta N N N N N N N N N N N N N N N Cu Cu Cu Cu Cu Cu Al Al Al Al Al Al Al Al Al Al Al Al Cu Cu Cu Cu Cu Cu Al Al Al Al Al Al Al Al Al Al Al Al Cu Cu Cu Cu Cu Cu Al Al Al Al Al Al Al Al Al Al Al Al Cu Cu Cu Cu Cu Cu Al Al Al Al Al Al Al Al Al Al Al Al N N N N N N N N N N N N N N N Ta Ta Ta Ta Ta Ta Ta Ta Ta Ta Ta Ta Ta Ta Ta N N N N N N N N N N N N N N N Ta Ta Ta Ta Ta Ta Ta Ta Ta Ta Ta Ta Ta Ta Ta N N N N N N N N N N N N N N N Al Al Al Al Cu Cu Al Al Cu Al Al Cu Al Al Cu H", "lowest_form_A": [[-4.39, 6.07, 22.14], [-5.01, 10.53, 0.31], [-2.65, 1.96, 0.21], [1.98, 3.51, 0.37], [-4.35, 3.86, 0.34], [-2.26, 4.6, 22.76], [-5.24, 8.85, 21.99], [-6.49, 4.3, 21.97], [0.87, 7.96, 22.42], [-8.79, 6.51, 22.09], [2.43, 3.26, 22.12], [0.14, -0.3, 22.0], [-7.89, 7.92, 0.05], [3.18, 6.41, 22.01], [-6.1, 5.56, 0.12], [0.24, 5.35, 22.81], [-0.71, 2.57, 22.01], [-2.41, 8.03, 22.04], [0.44, 1.29, 19.58], [-4.74, 10.48, 19.59], [-2.38, 2.1, 19.61], [4.44, 5.27, 19.61], [-6.81, 8.51, 19.63], [-5.17, 2.9, 19.63], [1.62, 6.07, 19.62], [2.41, 3.3, 19.55], [-8.79, 6.5, 19.52], [-8.01, 3.7, 19.61], [-1.15, 6.88, 19.66], [-0.36, 4.11, 19.62], [-3.97, 7.67, 19.57], [-3.17, 4.88, 19.68], [-6.0, 5.74, 19.59], [-1.16, 0.89, 21.03], [5.71, 4.12, 21.02], [-3.94, 1.64, 20.99], [2.83, 4.85, 21.01], [3.54, 2.09, 20.93], [-0.75, 8.52, 21.18], [0.04, 5.7, 20.96], [0.85, 2.9, 20.97], [1.65, 0.09, 20.95], [-3.58, 9.21, 20.99], [-2.76, 6.54, 20.97], [-1.92, 3.66, 20.97], [-5.59, 7.36, 20.91], [-4.88, 4.52, 20.93], [-7.64, 5.35, 20.95], [-8.52, 5.16, 0.7], [-5.4, 7.99, 0.74], [4.33, 4.4, 0.7], [-0.27, 2.59, 0.24], [-1.97, 4.69, 0.66], [0.58, 7.69, 0.6], [-7.18, 6.74, 2.3], [-3.28, 8.93, 1.65], [-3.92, 6.04, 1.7], [-5.98, 9.88, 2.42], [-1.08, 0.7, 1.79], [-8.9, 8.75, 2.41], [-10.37, 6.83, 1.02], [0.15, 4.28, 2.12], [-1.31, 6.94, 2.04], [-3.11, 2.73, 2.32], [2.3, 5.92, 1.4], [-5.98, 3.78, 2.21], [-5.1, 7.7, 3.17], [-8.12, 4.62, 3.11], [0.8, 1.93, 3.03], [3.91, 4.85, 3.23], [0.83, 7.59, 3.14], [-2.15, 4.85, 3.12], [-4.16, 9.79, 4.38], [-6.12, 5.67, 4.49], [-1.2, 8.67, 4.46], [-9.26, 6.7, 4.24], [1.78, 3.86, 4.54], [5.91, 5.78, 4.42], [-7.3, 8.65, 4.55], [2.89, 6.78, 4.4], [-4.27, 3.82, 4.43], [-0.13, 5.71, 4.53], [-1.18, 2.75, 4.34], [-3.11, 6.81, 4.39], [-8.22, 4.79, 5.52], [-5.16, 7.77, 5.54], [3.87, 4.79, 5.73], [0.82, 1.77, 5.57], [-2.19, 4.76, 5.52], [0.82, 7.74, 5.64], [-7.23, 6.85, 6.77], [-3.14, 8.76, 6.75], [-4.23, 5.69, 6.68], [-6.11, 9.76, 6.73], [-1.19, 0.9, 6.74], [2.77, 2.7, 6.87], [-10.21, 5.83, 6.71], [-0.18, 3.69, 6.8], [-1.27, 6.75, 6.81], [-3.12, 2.77, 6.58], [1.75, 5.63, 6.77], [-6.22, 3.82, 6.76], [-5.1, 7.78, 7.96], [-8.28, 4.78, 7.96], [1.78, 5.83, 9.3], [-0.89, 6.54, 9.32], [-6.79, 3.2, 9.2], [-4.39, 4.01, 8.67], [-5.0, 10.62, 8.95], [-6.16, 5.76, 9.07], [-5.16, 8.91, 11.16], [6.0, 5.76, 11.24], [0.48, 1.48, 8.93], [3.92, 4.89, 8.35], [-8.84, 6.87, 9.03], [4.02, 3.71, 11.22], [0.91, 7.74, 8.19], [-0.83, 2.55, 11.29], [3.18, 6.55, 11.27], [-3.35, 6.48, 9.09], [-1.18, 0.91, 12.34], [-6.36, 10.11, 12.3], [2.01, 7.63, 12.39], [2.85, 4.88, 12.36], [-8.36, 8.09, 12.34], [-0.74, 8.46, 12.34], [0.05, 5.67, 12.38], [0.84, 2.88, 12.37], [-10.37, 6.09, 12.32], [-3.56, 9.29, 12.33], [-2.74, 6.47, 12.35], [-1.91, 3.71, 12.4], [-5.56, 7.32, 12.28], [-4.82, 4.54, 12.41], [-7.59, 5.28, 12.3], [0.42, 1.29, 13.81], [-4.77, 10.49, 13.78], [-2.39, 2.11, 13.78], [4.43, 5.3, 13.8], [-6.76, 8.5, 13.79], [-5.15, 2.89, 13.78], [1.64, 6.08, 13.83], [2.44, 3.29, 13.81], [-8.77, 6.49, 13.79], [-1.97, 9.69, 13.79], [-1.16, 6.88, 13.82], [-0.36, 4.09, 13.83], [-3.96, 7.7, 13.79], [-3.17, 4.87, 13.78], [-5.98, 5.7, 13.81], [-1.18, 0.9, 15.24], [5.63, 4.1, 15.23], [-3.97, 1.7, 15.24], [2.84, 4.89, 15.25], [3.64, 2.09, 15.23], [-0.77, 8.49, 15.24], [0.02, 5.7, 15.27], [0.83, 2.89, 15.25], [1.63, 0.09, 15.23], [-3.57, 9.29, 15.23], [-2.77, 6.49, 15.24], [-1.98, 3.7, 15.25], [-5.57, 7.3, 15.23], [-4.77, 4.5, 15.24], [-7.58, 5.29, 15.23], [0.42, 1.29, 16.69], [-4.77, 10.49, 16.69], [-2.37, 2.09, 16.7], [4.43, 5.29, 16.7], [-6.77, 8.49, 16.69], [-5.17, 2.89, 16.71], [1.63, 6.1, 16.72], [2.43, 3.29, 16.69], [-8.77, 6.49, 16.67], [-7.96, 3.68, 16.7], [-1.17, 6.89, 16.72], [-0.37, 4.09, 16.72], [-3.97, 7.68, 16.69], [-3.17, 4.89, 16.72], [-5.97, 5.69, 16.69], [-1.18, 0.89, 18.12], [5.63, 4.09, 18.13], [-3.98, 1.7, 18.15], [2.84, 4.9, 18.12], [3.63, 2.1, 18.1], [-0.77, 8.5, 18.15], [0.02, 5.7, 18.15], [0.82, 2.89, 18.11], [1.62, 0.09, 18.1], [-3.57, 9.29, 18.11], [-2.76, 6.48, 18.15], [-1.98, 3.7, 18.15], [-5.59, 7.31, 18.11], [-4.78, 4.5, 18.15], [-7.58, 5.29, 18.11], [-2.23, 7.98, 11.21], [-7.18, 6.92, 11.24], [-9.16, 4.87, 11.16], [-6.3, 4.1, 11.33], [2.35, 3.24, 9.31], [-2.14, 4.67, 8.0], [-1.52, 5.2, 11.26], [0.52, 7.23, 11.24], [-6.99, 8.7, 9.17], [-4.38, 6.02, 11.36], [1.24, 4.47, 11.26], [-0.23, 3.94, 9.31], [-2.33, 2.15, 8.99], [2.02, 1.71, 11.29], [-3.27, 8.95, 9.29], [4.45, 5.38, 10.45]], "top_of_the_easiest_route_A": [[-4.39, 6.07, 22.14], [-5.01, 10.53, 0.31], [-2.65, 1.96, 0.21], [1.98, 3.51, 0.37], [-4.35, 3.86, 0.34], [-2.26, 4.6, 22.76], [-5.24, 8.85, 21.99], [-6.49, 4.3, 21.97], [0.87, 7.96, 22.42], [-8.79, 6.51, 22.09], [2.43, 3.26, 22.12], [0.14, -0.3, 22.0], [-7.89, 7.92, 0.05], [3.18, 6.41, 22.01], [-6.1, 5.56, 0.12], [0.24, 5.35, 22.81], [-0.71, 2.57, 22.01], [-2.41, 8.03, 22.04], [0.44, 1.29, 19.58], [-4.74, 10.48, 19.59], [-2.38, 2.1, 19.61], [4.44, 5.27, 19.61], [-6.81, 8.51, 19.63], [-5.17, 2.9, 19.63], [1.62, 6.07, 19.62], [2.41, 3.3, 19.55], [-8.79, 6.5, 19.52], [-8.01, 3.7, 19.61], [-1.15, 6.88, 19.66], [-0.36, 4.11, 19.62], [-3.97, 7.67, 19.57], [-3.17, 4.88, 19.68], [-6.0, 5.74, 19.59], [-1.16, 0.89, 21.03], [5.71, 4.12, 21.02], [-3.94, 1.64, 20.99], [2.83, 4.85, 21.01], [3.54, 2.09, 20.93], [-0.75, 8.52, 21.18], [0.04, 5.7, 20.96], [0.85, 2.9, 20.97], [1.65, 0.09, 20.95], [-3.58, 9.21, 20.99], [-2.76, 6.54, 20.97], [-1.92, 3.66, 20.97], [-5.59, 7.36, 20.91], [-4.88, 4.52, 20.93], [-7.64, 5.35, 20.95], [-8.52, 5.17, 0.7], [-5.39, 7.99, 0.74], [4.34, 4.4, 0.7], [-0.27, 2.59, 0.24], [-1.97, 4.69, 0.66], [0.58, 7.7, 0.6], [-7.17, 6.75, 2.3], [-3.28, 8.94, 1.66], [-3.91, 6.05, 1.7], [-5.98, 9.9, 2.42], [-1.07, 0.71, 1.79], [-8.9, 8.75, 2.42], [-10.37, 6.83, 1.02], [0.16, 4.27, 2.13], [-1.29, 6.96, 2.04], [-3.1, 2.75, 2.32], [2.29, 5.92, 1.41], [-5.97, 3.8, 2.22], [-5.09, 7.71, 3.18], [-8.11, 4.63, 3.12], [0.8, 1.92, 3.05], [3.91, 4.87, 3.2], [0.85, 7.61, 3.14], [-2.13, 4.87, 3.12], [-4.16, 9.81, 4.39], [-6.1, 5.69, 4.49], [-1.18, 8.69, 4.47], [-9.24, 6.74, 4.27], [1.79, 3.85, 4.56], [5.9, 5.79, 4.44], [-7.28, 8.68, 4.55], [2.9, 6.78, 4.39], [-4.26, 3.83, 4.43], [-0.1, 5.72, 4.53], [-1.18, 2.75, 4.35], [-3.1, 6.83, 4.38], [-8.2, 4.81, 5.52], [-5.15, 7.8, 5.55], [3.87, 4.8, 5.7], [0.82, 1.77, 5.61], [-2.17, 4.79, 5.51], [0.85, 7.73, 5.66], [-7.21, 6.86, 6.77], [-3.15, 8.8, 6.75], [-4.22, 5.73, 6.67], [-6.18, 9.8, 6.79], [-1.2, 0.85, 6.79], [2.82, 2.75, 6.89], [-10.21, 5.83, 6.71], [-0.19, 3.67, 6.81], [-1.26, 6.79, 6.79], [-3.09, 2.79, 6.56], [1.81, 5.56, 6.78], [-6.21, 3.86, 6.74], [-5.09, 7.82, 7.98], [-8.26, 4.81, 7.97], [1.67, 5.75, 9.3], [-0.91, 6.6, 9.32], [-6.73, 3.23, 9.2], [-4.37, 4.04, 8.61], [-4.94, 10.6, 8.96], [-6.14, 5.76, 9.08], [-5.16, 8.9, 11.17], [5.98, 5.75, 11.19], [0.52, 1.5, 8.91], [4.19, 5.14, 8.87], [-8.83, 6.89, 9.03], [4.01, 3.69, 11.24], [0.91, 7.76, 8.16], [-0.82, 2.54, 11.29], [3.18, 6.55, 11.24], [-3.37, 6.49, 9.11], [-1.18, 0.9, 12.32], [-6.37, 10.1, 12.3], [2.02, 7.62, 12.38], [2.85, 4.87, 12.35], [-8.37, 8.08, 12.34], [-0.75, 8.46, 12.35], [0.04, 5.67, 12.39], [0.84, 2.87, 12.37], [-10.38, 6.08, 12.31], [-3.57, 9.29, 12.33], [-2.75, 6.47, 12.36], [-1.91, 3.71, 12.4], [-5.56, 7.32, 12.29], [-4.83, 4.54, 12.42], [-7.6, 5.28, 12.3], [0.42, 1.29, 13.8], [-4.77, 10.49, 13.78], [-2.39, 2.11, 13.77], [4.43, 5.3, 13.8], [-6.77, 8.5, 13.79], [-5.15, 2.89, 13.78], [1.64, 6.08, 13.82], [2.44, 3.28, 13.82], [-8.78, 6.48, 13.79], [-1.98, 9.68, 13.79], [-1.16, 6.88, 13.83], [-0.36, 4.09, 13.84], [-3.96, 7.7, 13.8], [-3.17, 4.87, 13.79], [-5.98, 5.7, 13.81], [-1.18, 0.9, 15.24], [5.63, 4.09, 15.23], [-3.98, 1.69, 15.24], [2.84, 4.89, 15.24], [3.63, 2.09, 15.23], [-0.77, 8.49, 15.24], [0.02, 5.7, 15.27], [0.83, 2.88, 15.25], [1.62, 0.09, 15.22], [-3.57, 9.29, 15.23], [-2.77, 6.49, 15.25], [-1.98, 3.69, 15.25], [-5.57, 7.3, 15.23], [-4.78, 4.49, 15.24], [-7.58, 5.29, 15.23], [0.42, 1.29, 16.69], [-4.77, 10.49, 16.68], [-2.37, 2.09, 16.7], [4.43, 5.29, 16.7], [-6.77, 8.49, 16.69], [-5.17, 2.89, 16.71], [1.63, 6.09, 16.71], [2.43, 3.29, 16.69], [-8.77, 6.49, 16.67], [-7.97, 3.68, 16.7], [-1.17, 6.89, 16.72], [-0.38, 4.09, 16.72], [-3.97, 7.68, 16.69], [-3.17, 4.89, 16.72], [-5.97, 5.69, 16.7], [-1.18, 0.89, 18.12], [5.63, 4.09, 18.13], [-3.98, 1.7, 18.14], [2.84, 4.9, 18.12], [3.62, 2.1, 18.1], [-0.77, 8.5, 18.15], [0.02, 5.7, 18.15], [0.82, 2.89, 18.11], [1.62, 0.09, 18.1], [-3.57, 9.29, 18.11], [-2.76, 6.48, 18.15], [-1.98, 3.7, 18.15], [-5.59, 7.31, 18.11], [-4.78, 4.5, 18.15], [-7.58, 5.29, 18.11], [-2.24, 7.98, 11.22], [-7.18, 6.92, 11.24], [-9.18, 4.88, 11.17], [-6.31, 4.1, 11.34], [2.39, 3.29, 9.29], [-2.12, 4.75, 7.97], [-1.53, 5.2, 11.26], [0.5, 7.23, 11.26], [-6.99, 8.72, 9.18], [-4.39, 6.02, 11.37], [1.25, 4.46, 11.29], [-0.18, 3.99, 9.3], [-2.16, 2.42, 8.98], [2.01, 1.71, 11.28], [-3.21, 8.94, 9.28], [2.39, 7.13, 8.96]]}, "run_times": ["search for forms and paths on the learned potential PET-MAD (211 atoms): 8,776 s on 16 vCPUs (Intel Xeon).", "r²SCAN relaxations of forms, paths and saddles in the DFT code, 15 runs (211 atoms): 11 to 190 s each on one H100.", "force constants on the learned potential PET-MAD, from which DFT's optimiser starts, 7 runs (211 atoms): 86 to 205 s each on 8 vCPUs (AMD EPYC, Intel Xeon).", "search for forms and paths on the learned potential PET-MAD, 14 runs (97 to 211 atoms): 3 to 245 s each on 8 vCPUs (AMD EPYC, Intel Xeon).", "r²SCAN single point, with a search for lower electronic states, in the DFT code, 13 runs (210 to 211 atoms): 56 to 76 s each on one H100.", "PBEsol stresses of the perfect crystal, for its lattice, in the DFT code (6 atoms): 51 s on 16 vCPUs (AMD EPYC).", "PBEsol single point, with a search for lower electronic states, in the DFT code, 3 runs (211 atoms): 32 to 39 s each on one H100.", "RPBE stresses of the perfect crystal, for its lattice, in the DFT code (6 atoms): 49 s on 16 vCPUs (AMD EPYC).", "RPBE single point, with a search for lower electronic states, in the DFT code, 3 runs (211 atoms): 32 s each on one H100.", "PBEsol single point, with a search for lower electronic states, in the DFT code (210 atoms): 1,022 s on 16 vCPUs (Intel Xeon).", "RPBE single point, with a search for lower electronic states, in the DFT code (210 atoms): 638 s on 16 vCPUs (AMD EPYC).", "r²SCAN relaxations of forms, paths and saddles in the DFT code, 2 runs (97 atoms): 174 to 926 s each on 8 vCPUs (AMD EPYC, Intel Xeon).", "r²SCAN single point, with a search for lower electronic states, in the DFT code, 3 runs (96 to 97 atoms): 347 to 665 s each on 8 vCPUs (AMD EPYC).", "PBEsol single point, with a search for lower electronic states, in the DFT code, 3 runs (96 to 97 atoms): 184 to 675 s each on 8 vCPUs (AMD EPYC, Intel Xeon).", "RPBE single point, with a search for lower electronic states, in the DFT code, 3 runs (96 to 97 atoms): 164 to 230 s each on 8 vCPUs (AMD EPYC)."]}